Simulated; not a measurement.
{"series": "Pairs of a vacancy of Be with a defect on a site of Be in wurtzite BeO, at the charge -2", "what_changes": "the partner", "about": "These values are gathered from the members' own records, and the series may have further members that aren't given here. A pair of members is compared in the methods that have both. The methods disagree on it if two put it in opposite orders, each by more than any stated margin, and it's otherwise too close to tell if one is within that margin. Signs are counted likewise. A percentage is null where the mean size is within the margin. Agreement between methods doesn't show that they're right.", "quantities": [{"quantity": "the relaxation volume with the Fermi level tied to the valence band's edge, in Å³", "methods_and_checks": ["Plane-wave PAW DFT, from supercells' stresses, with each method on its own lattice. Against measurements, and as a share of their mean size, HSE06 missed the volumes of 12 dopants in Si, Ge, GaAs and diamond by 20% on average, the pressure shifts of 16 levels in Si, Ge, GaAs and InP by 19%, and the traceless dipoles of 6 defects in Si and diamond by 26%, with every clear sign right. Most of those levels' shifts are largely the band's own. No other host was checked, and so no oxide or nitride."], "members": [{"member": "Li on a site of Be", "note": "In the search this pair lay above its separated parts at every Fermi level, so it isn't bound, and would last only while they can't move.", "HSE06": 9.3, "DD-r²SCAN": 9.0, "r²SCAN": 8.8}, {"member": "a vacancy of Be", "HSE06": 7.2, "DD-r²SCAN": 7.0, "r²SCAN": 5.8, "HSEsol": 6.3}], "agreement": {"margin": 0.7, "all methods": {"on_each_member's_sign": {"agree": 2, "disagree": 0}, "on_each_pair's_order": {"agree": 1, "disagree": 0}}, "DD-r²SCAN against HSE06": {"on_each_member's_sign": {"agree": 2, "disagree": 0}, "on_each_pair's_order": {"agree": 1, "disagree": 0}, "mean_difference": -0.25, "mean_absolute_difference_as_percent_of_the_mean_size": 3.0, "mean_absolute_difference_in_changes_between_members_as_percent_of_their_mean_size": 4.8}, "r²SCAN against HSE06": {"on_each_member's_sign": {"agree": 2, "disagree": 0}, "on_each_pair's_order": {"agree": 1, "disagree": 0}, "mean_difference": -0.95, "mean_absolute_difference_as_percent_of_the_mean_size": 11.5, "mean_absolute_difference_in_changes_between_members_as_percent_of_their_mean_size": 42.9}}}]}